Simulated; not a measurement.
{"material": "I4/mmm TiAl₃(001) on R-3m CuGaO₂(01-12)", "family": "metals on semiconductors and insulators", "design": {"substrate": "CuGaO2", "film": "TiAl3", "fit": 1}, "method": "One abrupt interface between two stoichiometric slabs in vacuum, at 0 K, with the film strained to the substrate. Indices are on the axes of each space group's standard setting. Each crystal was relaxed beforehand in r²SCAN+rVV10 in VASP. The learned potential PET-MAD ranked its faces and endings, and with D3 chose the arrangement, and but for magnetic metals and some other magnets set the film's thinning and inner displacements and each slab's far face, which DFT holds as they are. r²SCAN+rVV10 in our DFT code (PAW, 480 eV, dipole correction) relaxed up to 6 Å on each side of the interface, and the same atoms of each slab alone, for up to three pairs of endings. The values are those of the pair with the highest work of separation less the cost of its two cuts, which is the potential's less what the bare slabs gain in DFT. Band edges are those of the unstrained bulk crystals in HSE06, plus any spin–orbit shift from r²SCAN in VASP, lined up by the atoms' potentials in each slab's middle, and followed to the interface along any field there.", "check_against_measurements": {"summary": "The barriers were compared with published measurements on 249 pairs, whatever face was measured and with a pair's two barriers related by its measured gap, and were 0.45 eV off for electrons and 0.53 for holes (root mean square), with the largest misses on wide gaps. Their differences between two substrates under one metal beat predicting none, though for electrons only narrowly without the gaps of over 5 eV, but those between two metals on one substrate didn't: they were 0.44 eV off against 0.38, though 70% of those measured at 0.2 eV or more had the right sign. The works were compared with those of 62 pairs, mostly from liquid drops on ceramics or glass and then raised by 28% (the median by which the solid metals' calculated surface energies exceed their liquids' measured surface tensions), and were 0.76 J/m² too high on average, most of all on nitrides, SiC and diamond, and their differences were worse than predicting none (1.04 against 0.54 J/m²). The dipole is unchecked. Where two metals' barriers were calculated to differ by 0.65 eV or more, the measured difference was typically a third of that, so a ranking of metals is the calculation's, and may not hold in real contacts. The 25 electron barriers that were calculated at 0.6 eV or less, with 1.5 eV or more for holes, were 0.5 eV too low on average. About a fifth of the library was added after this comparison: most of its magnets, ordered alloys and semimetals, every crystal of over 24 atoms, and those with Pr, Nd or a noble gas. Eleven electron barriers with those metals, seven of them Cr's, were then 0.77 eV off, or 0.43 without Cr on BN, which was 2.2 eV too low. Three more were stopped unfinished.", "properties": {"electron barrier": {"bar": "missed, with an error in a change of substrate of 0.63 eV, against a bar of 0.40 and 1.31 for predicting no change", "least_change_taken_as_resolved": "0.65 eV"}, "hole barrier": {"bar": "missed, with an error in a change of substrate of 0.80 eV, against a bar of 0.40 and 1.71 for predicting no change", "least_change_taken_as_resolved": "0.8 eV"}}, "failed": {"a barrier's change between two metals on one substrate": "an error of 0.44 eV, against a bar of 0.40 and 0.38 for predicting no change", "work of separation": "an error in a change of 1.04 J/m², against a bar of 0.45 and 0.54 for predicting no change"}}, "known_limit": "Against measurements of liquid metals on crystals with a gap, this method's works of separation did worse than predicting no change. They are those of ideal, clean faces, and can be many times the measured ones, above all on diamond, SiC and nitrides. Our DFT code often warns that a k-mesh, which is shifted off Γ, lacks the crystal's symmetry. For 107 bulk crystals with that warning, the HSE06 gaps were within 0.1 eV of VASP's. Its effect on the slabs is untested.", "warnings": ["Nothing tests how far the two crystals would react in time, or whether this interface could be grown. Other faces, endings or oxygen contents can give very different values."], "caution": "Some of these results are doubtful; see the notes after them.", "substrate": {"formula": "CuGaO2", "space_group": "R-3m", "lattice_lengths_A": [2.96, 2.96, 17.18], "face": "(01-12)", "cells_in_the_ending": 1, "outer_planes_before_relaxing": "O, CuGa at 0.5 Å, O at 1.1 Å, O at 2.5 Å", "on_the_relaxed_bare_face": "each element's outermost atom lies at a depth of 0.0 Å for O, 0.6 Å for Cu and 0.6 Å for Ga", "hse06_gap_eV": 2.44, "r2scan_rvv10_gap_without_spin_orbit_coupling_eV": 1.27, "spin_orbit_coupling_included": true, "bare_ionisation_energy_eV": 5.92, "bare_electron_affinity_eV": 3.47}, "film": {"formula": "TiAl3", "space_group": "I4/mmm", "lattice_lengths_A": [3.816, 3.816, 8.548], "face": "(001)", "cells_in_the_ending": 1, "outer_planes_before_relaxing": "TiAl, Al₂ at 2.1 Å", "on_the_relaxed_bare_face": "each element's outermost atom lies at a depth of 0.0 Å for Al and 0.1 Å for Ti", "note": "The lattice lengths are the unstrained crystal's, and the bare levels the strained film's.", "bare_work_function_eV": 4.42}, "fit": "5 cells of TiAl₃(001) on 4 of CuGaO₂(01-12), with [2-10] along [4-1-3-1], in 70.8 Å² and 204 atoms; the film is strained by −0.9% and −1.9% in the plane and +0.5% along its normal", "values": {"electron_barrier_eV": 1.19, "hole_barrier_eV": 1.25, "work_of_separation_J_per_m2": 2.06, "shortest_distance_across_A": 1.81, "interface_dipole_eV": -0.25}, "standard_errors": {}, "definitions": {"electron_barrier_eV": "The substrate's conduction edge less the Fermi level.", "hole_barrier_eV": "The Fermi level less the substrate's valence edge.", "work_of_separation_J_per_m2": "The energy to part the interface into two relaxed slabs, with the film still strained.", "shortest_distance_across_A": "The shortest distance between an atom of the substrate and one of the film.", "interface_dipole_eV": "How far joining raises the film's levels against the substrate's, from where a common vacuum level puts them."}, "search": ["the learned potential PET-MAD, with D3's dispersion, relaxed 32 placings of 2 pairs of endings, and has a work of separation of 1.97 J/m² for this one", "CuGaO₂ ends, before relaxing and in one cell of its face, in O, CuGa at 0.5 Å, O at 1.1 Å, O at 2.5 Å", "TiAl₃ ends, before relaxing and in one cell of its face, in TiAl, Al₂ at 2.1 Å"], "other_endings": ["in the same DFT with TiAl₃ ending in Al₂, TiAl at 2.1 Å, which ranks 0.48 J/m² behind: electron barrier 0.77 eV, hole barrier 1.67 eV, dipole −0.05 eV and work of separation 1.61 J/m², with a bare work function of 4.20 eV for TiAl₃ and Al–O nearest across (its joined cell's furthest atom, of Cu, moved 1.06 Å)"], "bonding": "shortest distance across 1.81 Å (Al–O, the film's atom first); contacts within 1.17 times their covalent radii and 0.7 Å of both atoms' shortest: Al–O 2.8 per nm² at 1.81–1.83 Å, Ti–O 8.5 per nm² at 1.90–2.30 Å, Al–Cu 7.1 per nm² at 2.46–2.78 Å, Ti–Cu 7.1 per nm² at 2.51–2.87 Å, Ti–Ga 2.8 per nm² at 2.55–2.78 Å", "structure": {"cell_A": [[5.92, 5.976, 0.0], [-5.92, 5.976, 0.0], [0.0, 0.0, 48.0]], "symbols": "O Cu Ga O O Cu Ga O O Cu Ga O O Cu Ga O O Cu Ga O O Cu Ga O O Cu Ga O O Cu Ga O O Cu Ga O O Cu Ga O O Cu Ga O O Cu Ga O O Cu Ga O O Cu Ga O O Cu Ga O O Cu Ga O O Cu Ga O O Cu Ga O O Cu Ga O O Cu Ga O O Cu Ga O O Cu Ga O O Cu Ga O O Cu Ga O O Cu Ga O O Cu Ga O O Cu Ga O O Cu Ga O O Cu Ga O O Cu Ga O O Cu Ga O O Cu Ga O O Cu Ga O O Cu Ga O O Cu Ga O O Cu Ga O Al Al Ti Al Al Al Ti Al Al Al Ti Al Al Al Ti Al Al Al Ti Al Al Al Ti Al Al Al Ti Al Al Al Ti Al Al Al Ti Al Al Al Ti Al Al Al Ti Al Al Al Ti Al Al Al Ti Al Al Al Ti Al Al Al Ti Al", "substrate_atoms": 144, "positions_from_the_learned_potential_A": [[-2.96, 7.83, 7.21], [-2.96, 6.06, 7.78], [-1.48, 8.84, 7.8], [0.0, 10.2, 8.17], [-1.48, 8.59, 9.72], [-1.48, 6.81, 10.22], [2.96, 3.85, 10.15], [4.44, 5.04, 10.69], [2.96, 3.35, 12.09], [-2.96, 7.55, 12.62], [4.44, 4.57, 12.62], [-0.0, 11.76, 13.15], [-1.48, 10.06, 14.55], [-1.48, 8.29, 15.08], [2.96, 5.3, 15.08], [-1.48, 6.51, 15.61], [2.96, 4.82, 17.0], [2.96, 3.04, 17.53], [-1.48, 6.03, 17.53], [-0.0, 7.25, 18.06], [4.44, 5.55, 19.46], [-1.48, 9.75, 19.99], [-2.96, 6.77, 19.99], [-1.48, 7.98, 20.52], [-2.96, 6.28, 21.92], [2.96, 4.51, 22.45], [-1.48, 7.5, 22.45], [0.02, 8.7, 22.95], [-1.47, 6.99, 24.35], [4.44, 5.21, 24.79], [-2.92, 8.29, 24.91], [-1.48, 9.45, 25.34], [-2.97, 7.53, 26.69], [-2.37, 5.67, 28.36], [-1.52, 7.9, 27.82], [0.06, 10.45, 28.07], [-0.0, 1.85, 7.21], [0.0, 0.08, 7.78], [1.48, 2.86, 7.8], [2.96, 4.23, 8.17], [1.48, 2.61, 9.72], [-4.44, 6.81, 10.22], [-0.0, 3.85, 10.15], [1.48, 5.04, 10.69], [0.0, 3.35, 12.09], [-0.0, 1.58, 12.62], [1.48, 4.57, 12.62], [2.96, 5.78, 13.15], [1.48, 4.09, 14.55], [1.48, 2.31, 15.08], [0.0, 5.3, 15.08], [-4.44, 6.51, 15.61], [0.0, 4.82, 17.0], [0.0, 3.04, 17.53], [-4.44, 6.03, 17.53], [-2.96, 7.25, 18.06], [1.48, 5.55, 19.46], [1.48, 3.78, 19.99], [-0.0, 0.79, 19.99], [1.48, 2.0, 20.52], [0.0, 0.31, 21.92], [-0.0, 4.51, 22.45], [1.48, 1.52, 22.45], [-2.97, 8.71, 22.96], [-4.43, 7.06, 24.36], [1.47, 5.22, 24.97], [0.02, 2.25, 24.91], [1.47, 3.45, 25.59], [-0.06, 1.71, 26.85], [0.26, 0.46, 28.4], [1.56, 2.63, 27.45], [3.44, 4.85, 29.02], [-0.0, 7.83, 7.21], [0.0, 6.06, 7.78], [1.48, 8.84, 7.8], [-2.96, 4.23, 8.17], [1.48, 8.59, 9.72], [1.48, 6.81, 10.22], [-0.0, 9.82, 10.15], [-4.44, 5.04, 10.69], [0.0, 9.33, 12.09], [0.0, 7.55, 12.62], [-4.44, 4.57, 12.62], [-2.96, 5.78, 13.15], [1.48, 10.06, 14.55], [1.48, 8.29, 15.08], [0.0, 11.28, 15.08], [1.48, 6.51, 15.61], [0.0, 10.79, 17.0], [-0.0, 9.02, 17.53], [1.48, 6.03, 17.53], [2.96, 7.25, 18.06], [-4.44, 5.55, 19.46], [1.48, 9.75, 19.99], [-0.0, 6.77, 19.99], [1.48, 7.98, 20.52], [0.0, 6.28, 21.92], [-0.0, 10.49, 22.45], [1.48, 7.5, 22.45], [2.96, 8.71, 22.99], [1.45, 7.0, 24.38], [-4.4, 5.26, 24.74], [-0.05, 8.26, 24.88], [1.51, 9.49, 25.36], [0.11, 7.84, 26.84], [0.58, 6.58, 28.36], [1.26, 9.31, 27.22], [-3.07, 3.86, 28.03], [2.96, 7.83, 7.21], [2.96, 6.06, 7.78], [-1.48, 2.86, 7.8], [0.0, 4.23, 8.17], [-1.48, 2.61, 9.72], [4.44, 6.81, 10.22], [-2.96, 3.85, 10.15], [-1.48, 5.04, 10.69], [-2.96, 3.35, 12.09], [2.96, 7.55, 12.62], [-1.48, 4.57, 12.62], [-0.0, 5.78, 13.15], [-1.48, 4.09, 14.55], [-1.48, 2.31, 15.08], [-2.96, 5.3, 15.08], [4.44, 6.51, 15.61], [-2.96, 4.82, 17.0], [-2.96, 3.04, 17.53], [4.44, 6.03, 17.53], [-0.0, 1.27, 18.06], [-1.48, 5.55, 19.46], [-1.48, 3.78, 19.99], [2.96, 6.77, 19.99], [-1.48, 2.0, 20.52], [2.96, 6.28, 21.92], [-2.96, 4.51, 22.45], [-1.48, 1.52, 22.45], [-0.01, 2.75, 22.99], [4.46, 7.01, 24.36], [-1.48, 5.21, 24.84], [2.94, 8.16, 24.88], [-1.48, 3.46, 25.48], [2.95, 7.62, 26.74], [3.08, 6.07, 27.68], [-1.57, 2.82, 27.28], [-0.79, 3.37, 28.95], [1.43, 4.12, 40.78], [-0.94, 2.92, 40.79], [0.84, 2.32, 38.72], [-0.35, 4.72, 38.67], [-0.94, 2.92, 36.56], [1.43, 4.12, 36.56], [-0.35, 4.72, 34.43], [0.85, 2.34, 34.44], [1.43, 4.1, 32.22], [-0.93, 2.96, 32.32], [-1.5, 7.13, 30.24], [-0.29, 4.86, 29.91], [-0.94, 8.9, 40.78], [-3.31, 7.71, 40.79], [-1.53, 7.11, 38.72], [3.2, 3.52, 38.67], [-3.3, 7.7, 36.56], [-0.94, 8.9, 36.56], [3.21, 3.51, 34.42], [-1.53, 7.1, 34.44], [-0.96, 8.89, 32.28], [-3.31, 7.71, 32.28], [2.15, 5.83, 30.19], [3.0, 3.24, 29.7], [0.24, 0.53, 40.78], [3.79, 5.32, 40.79], [-0.35, 10.69, 38.72], [4.39, 7.11, 38.67], [3.8, 5.31, 36.56], [0.25, 0.53, 36.56], [4.39, 7.11, 34.44], [-0.35, 10.68, 34.43], [0.26, 0.54, 32.37], [3.79, 5.28, 32.36], [-2.66, 3.54, 30.08], [4.42, 7.05, 30.46], [-2.12, 5.31, 40.78], [1.43, 10.1, 40.79], [-2.71, 3.52, 38.72], [-3.9, 5.91, 38.67], [1.43, 10.1, 36.56], [-2.12, 5.31, 36.56], [-3.9, 5.91, 34.43], [-2.71, 3.53, 34.44], [-2.09, 5.32, 32.27], [1.44, 10.11, 32.26], [0.68, 2.37, 30.12], [-3.96, 6.0, 30.24], [2.61, 7.7, 40.78], [0.24, 6.51, 40.79], [2.02, 5.91, 38.72], [0.84, 8.3, 38.67], [0.25, 6.51, 36.56], [2.61, 7.7, 36.56], [0.84, 8.31, 34.44], [2.02, 5.9, 34.45], [2.62, 7.71, 32.36], [0.26, 6.48, 32.33], [-0.46, 10.54, 29.9], [0.9, 8.22, 30.33]], "relaxed_positions_A": [[-2.96, 7.83, 7.21], [-2.96, 6.06, 7.78], [-1.48, 8.84, 7.8], [0.0, 10.2, 8.17], [-1.48, 8.59, 9.72], [-1.48, 6.81, 10.22], [2.96, 3.85, 10.15], [4.44, 5.04, 10.69], [2.96, 3.35, 12.09], [-2.96, 7.55, 12.62], [4.44, 4.57, 12.62], [0.0, 11.76, 13.15], [-1.48, 10.06, 14.55], [-1.48, 8.29, 15.08], [2.96, 5.3, 15.08], [-1.48, 6.51, 15.61], [2.96, 4.82, 17.0], [2.96, 3.04, 17.53], [-1.48, 6.03, 17.53], [0.0, 7.25, 18.06], [4.44, 5.55, 19.46], [-1.48, 9.75, 19.99], [-2.96, 6.77, 19.99], [-1.48, 7.98, 20.52], [-2.96, 6.28, 21.92], [2.96, 4.51, 22.45], [-1.48, 7.5, 22.45], [0.01, 8.71, 22.95], [-1.46, 7.0, 24.36], [4.43, 5.22, 24.81], [-2.92, 8.29, 24.92], [-1.47, 9.46, 25.34], [-2.96, 7.55, 26.71], [-2.44, 5.71, 28.34], [-1.51, 7.95, 27.84], [0.07, 10.45, 28.06], [-0.0, 1.85, 7.21], [0.0, 0.08, 7.78], [1.48, 2.86, 7.8], [2.96, 4.23, 8.17], [1.48, 2.61, 9.72], [-4.44, 6.81, 10.22], [-0.0, 3.85, 10.15], [1.48, 5.04, 10.69], [0.0, 3.35, 12.09], [0.0, 1.58, 12.62], [1.48, 4.57, 12.62], [2.96, 5.78, 13.15], [1.48, 4.09, 14.55], [1.48, 2.31, 15.08], [0.0, 5.3, 15.08], [-4.44, 6.51, 15.61], [0.0, 4.82, 17.0], [0.0, 3.04, 17.53], [-4.44, 6.03, 17.53], [-2.96, 7.25, 18.06], [1.48, 5.55, 19.46], [1.48, 3.78, 19.99], [0.0, 0.79, 19.99], [1.48, 2.0, 20.52], [0.0, 0.31, 21.92], [0.0, 4.51, 22.45], [1.48, 1.52, 22.45], [-2.97, 8.71, 22.97], [-4.43, 7.06, 24.36], [1.48, 5.22, 24.97], [0.02, 2.25, 24.91], [1.48, 3.46, 25.59], [-0.07, 1.71, 26.82], [0.29, 0.46, 28.39], [1.54, 2.62, 27.48], [3.4, 4.85, 28.95], [-0.0, 7.83, 7.21], [0.0, 6.06, 7.78], [1.48, 8.84, 7.8], [-2.96, 4.23, 8.17], [1.48, 8.59, 9.72], [1.48, 6.81, 10.22], [-0.0, 9.82, 10.15], [-4.44, 5.04, 10.69], [0.0, 9.33, 12.09], [0.0, 7.55, 12.62], [-4.44, 4.57, 12.62], [-2.96, 5.78, 13.15], [1.48, 10.06, 14.55], [1.48, 8.29, 15.08], [0.0, 11.28, 15.08], [1.48, 6.51, 15.61], [0.0, 10.79, 17.0], [0.0, 9.02, 17.53], [1.48, 6.03, 17.53], [2.96, 7.25, 18.06], [-4.44, 5.55, 19.46], [1.48, 9.75, 19.99], [0.0, 6.77, 19.99], [1.48, 7.98, 20.52], [0.0, 6.28, 21.92], [0.0, 10.49, 22.45], [1.48, 7.5, 22.45], [2.96, 8.71, 22.98], [1.45, 7.0, 24.38], [-4.41, 5.26, 24.73], [-0.04, 8.27, 24.88], [1.5, 9.5, 25.35], [0.11, 7.86, 26.85], [0.56, 6.56, 28.32], [1.28, 9.32, 27.21], [-3.06, 3.86, 28.05], [2.96, 7.83, 7.21], [2.96, 6.06, 7.78], [-1.48, 2.86, 7.8], [0.0, 4.23, 8.17], [-1.48, 2.61, 9.72], [4.44, 6.81, 10.22], [-2.96, 3.85, 10.15], [-1.48, 5.04, 10.69], [-2.96, 3.35, 12.09], [2.96, 7.55, 12.62], [-1.48, 4.57, 12.62], [0.0, 5.78, 13.15], [-1.48, 4.09, 14.55], [-1.48, 2.31, 15.08], [-2.96, 5.3, 15.08], [4.44, 6.51, 15.61], [-2.96, 4.82, 17.0], [-2.96, 3.04, 17.53], [4.44, 6.03, 17.53], [0.0, 1.27, 18.06], [-1.48, 5.55, 19.46], [-1.48, 3.78, 19.99], [2.96, 6.77, 19.99], [-1.48, 2.0, 20.52], [2.96, 6.28, 21.92], [-2.96, 4.51, 22.45], [-1.48, 1.52, 22.45], [-0.0, 2.75, 22.99], [4.45, 7.02, 24.36], [-1.48, 5.22, 24.84], [2.94, 8.17, 24.87], [-1.48, 3.48, 25.47], [2.94, 7.66, 26.74], [3.07, 6.08, 27.62], [-1.57, 2.83, 27.27], [-0.79, 3.36, 28.93], [1.43, 4.11, 40.8], [-0.94, 2.91, 40.8], [0.84, 2.31, 38.73], [-0.35, 4.7, 38.68], [-0.94, 2.91, 36.58], [1.43, 4.11, 36.57], [-0.34, 4.71, 34.44], [0.85, 2.33, 34.44], [1.43, 4.07, 32.22], [-0.93, 2.96, 32.33], [-1.5, 7.12, 30.24], [-0.31, 4.85, 29.87], [-0.94, 8.89, 40.8], [-3.31, 7.69, 40.8], [-1.53, 7.09, 38.73], [3.2, 3.51, 38.68], [-3.31, 7.69, 36.58], [-0.94, 8.89, 36.57], [3.21, 3.5, 34.43], [-1.54, 7.09, 34.44], [-0.96, 8.88, 32.27], [-3.31, 7.7, 32.29], [2.16, 5.81, 30.14], [3.04, 3.29, 29.8], [0.24, 0.52, 40.8], [3.79, 5.3, 40.8], [-0.35, 10.68, 38.73], [4.39, 7.09, 38.68], [3.8, 5.3, 36.58], [0.25, 0.52, 36.57], [4.39, 7.09, 34.44], [-0.35, 10.67, 34.43], [0.26, 0.53, 32.37], [3.78, 5.25, 32.34], [-2.64, 3.54, 30.04], [4.44, 7.04, 30.46], [-2.12, 5.3, 40.8], [1.43, 10.08, 40.8], [-2.71, 3.51, 38.73], [-3.9, 5.9, 38.68], [1.43, 10.08, 36.58], [-2.12, 5.3, 36.57], [-3.91, 5.9, 34.44], [-2.72, 3.52, 34.44], [-2.1, 5.32, 32.28], [1.44, 10.09, 32.26], [0.68, 2.38, 30.11], [-3.97, 5.97, 30.27], [2.61, 7.69, 40.8], [0.24, 6.5, 40.8], [2.02, 5.9, 38.73], [0.84, 8.29, 38.68], [0.25, 6.5, 36.58], [2.61, 7.69, 36.57], [0.84, 8.29, 34.45], [2.02, 5.89, 34.44], [2.62, 7.69, 32.37], [0.26, 6.46, 32.32], [-0.45, 10.53, 29.88], [0.91, 8.22, 30.31]], "largest_force_eV_per_A": 0.025}, "notes_on_the_results": {"warnings": ["The joined cell has rearranged, moving an atom of O in CuGaO₂ by 1.6 Å, and another search could end elsewhere.", "The crystals have begun to react or mix, and the values include that. These atoms have lost at least half of their shortest bonds to their own crystal, and are bonded to the other: 2 Cu of CuGaO₂ (from O to Al), 1 Ga of CuGaO₂ (from O to Ti), 1 O of CuGaO₂ (from Ga to Al) and 1 O of CuGaO₂ (from Cu to Al)."]}, "run_times": ["structure search with the learned potential PET-MAD and D3 (204 atoms): 429 s on 16 vCPUs (Intel Xeon).", "r²SCAN+rVV10 potentials and edges of a bulk crystal in our DFT code (4 atoms): 4 s on 16 vCPUs (AMD EPYC).", "HSE06 band edges of a bulk crystal in our DFT code (4 atoms): 13 s on 16 vCPUs (Intel Xeon).", "r²SCAN+rVV10 relaxation of a slab in our DFT code, 5 runs (60 to 204 atoms): 25 to 526 s each on 16 vCPUs (AMD EPYC).", "r²SCAN+rVV10 single point of a slab in our DFT code, 2 runs (204 atoms): 264 to 419 s each on 60 vCPUs (AMD EPYC, Intel Xeon).", "r²SCAN+rVV10 single point of a slab in our DFT code, 3 runs (60 to 144 atoms): 26 to 261 s each on 16 vCPUs (AMD EPYC)."]}